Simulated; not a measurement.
{"formula": "RbLi4NbO5", "space_group": "P-1", "property": "band gap", "method": {"name": "HSE06, without phonons or spin–orbit coupling, but for the values that name the coupling", "program": "dft"}, "notes": ["HSE06's band edges were sought on its k-mesh, at points where the ground state's bands lie at or near their edges, and where its own levels pointed to a narrower gap. So a place that symmetry doesn't fix is usually taken from those bands, and is only rough.", "Coordinates of k are in the reciprocal axes of the conventional cell."], "values": {"band_gap_eV": 5.57, "gap_type": "indirect", "valence_top_at": "near k = (0.01, 0.15, 0.39)", "conduction_bottom_at": "zone-boundary point k = (0, 0.5, 0)", "least_direct_gap_eV": 5.62, "least_direct_gap_at": "zone-boundary point k = (0, 0.5, 0)", "band_gap_with_spin_orbit_eV": 5.56}, "structure": {"cell": {"a": 5.822, "b": 5.905, "c": 8.354, "alpha": 80.35, "beta": 79.28, "gamma": 60.44}, "sites": [["Rb", "2i", 0.1473, 0.25, 0.4033], ["Li", "2i", 0.2053, 0.3879, 0.92], ["Li", "2i", 0.3042, 0.6041, 0.0964], ["Li", "2i", 0.3434, 0.9929, 0.1187], ["Li", "2i", 0.4542, 0.6579, 0.38], ["Nb", "2i", 0.2017, 0.9445, 0.8009], ["O", "2i", 0.0174, 0.7638, 0.9615], ["O", "2i", 0.1432, 0.8227, 0.2727], ["O", "2i", 0.3332, 0.1916, 0.732], ["O", "2i", 0.3564, 0.7247, 0.6316], ["O", "2i", 0.5002, 0.2417, 0.0537]], "relaxed_in": "r²SCAN", "starting_structure": "a guess, made by putting other elements into another crystal's structure, and relaxing or resizing it with learned potentials"}, "ground_state": {"method": "r²SCAN", "program": "dft", "energy_above_hull_meV_per_atom": 0, "band_gap_eV": 4.47, "magnetic_order": "none"}, "notes_on_the_results": {"notes": ["The gap with spin–orbit coupling is HSE06's, less the 0.01 eV that the coupling takes from the gap in r²SCAN on this structure."], "on_the_method": {"known_error": "In our tests on 35 oxides of early transition metals to which it gave over 4 eV, HSE06's gap was always wider than the measured one, mostly an edge of absorption, by 1.0 eV on average."}}, "run_times": {"this_property": ["HSE06 single point with band energies (22 atoms, 24 k-points, bands at 6 k-points): 10 s on 16 vCPUs (AMD EPYC).", "r²SCAN+SOC single point with band energies (22 atoms, 48 k-points, with a search for the band edges over many further k-points): 9 s on 16 vCPUs (AMD EPYC).", "Together these used 5.1 vCPU-minutes.", "Of these, the runs added for a study of the band edges with spin–orbit coupling (methods run: r²SCAN+SOC) used 2.4 vCPU-minutes.", "A calculation may also rest on runs that weren't added for it."]}}